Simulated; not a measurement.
{"material": "amorphous Ge₁₈Sb₉Se₇₃", "family": "chalcogenide glasses", "design": {"Ge": 18, "As": 0, "Sb": 9, "Si": 0, "Ga": 0, "chalcogens": {"Se": 100}}, "nominal_atomic_percent": {"Ge": 18, "Sb": 9, "Se": 73.0}, "method": "One small cell of this glass, which a learned potential quenched from the melt. r²SCAN-D3 in the DFT code relaxed the atoms without spin, in a cell whose volume the potential had set, and HSE06 was run on the result. A gap lies between a cell's highest filled and lowest empty levels at Γ. The gap without tail states leaves about four orbitals per hundred atoms out of each band. The formation energy is from the elements' crystals, with no correction. The quench is many orders of magnitude faster than any real melt's, and the glass has no hydrogen or pores, so a deposited film may be denser or lighter. This composition may crystallise or unmix when it is really melted. In tests r²SCAN-D3 lowered the potential's resting cells by 20 to 75 meV/atom, so the potential's structures are approximate.", "check_against_measurements": "None of these values has been checked against measurements.", "atoms_in_the_cell": {"Ge": 14, "Sb": 8, "Se": 59}, "shows_crystalline_order": false, "formation_energy_ev_per_atom": -0.135, "relaxation": {"converged": true, "steps": 18, "energy_change_ev": -2.227, "largest_force_left_ev_per_angstrom": 0.068}, "structure_from_the_learned_potential": {"cubic_cell_side_angstrom": 13.72, "positions_angstrom": {"Ge": [[12.682, 3.782, 6.463], [12.925, 9.107, 4.256], [10.68, 1.001, 4.676], [3.822, 1.488, 9.265], [11.421, 12.146, 2.962], [5.853, 10.63, 5.091], [8.499, 3.968, 3.358], [4.326, 13.261, 4.751], [9.526, 12.468, 10.129], [0.025, 7.197, 12.737], [5.691, 5.195, 3.839], [4.301, 4.775, 7.25], [1.185, 6.414, 6.145], [12.934, 12.035, 9.027]], "Sb": [[1.172, 3.84, 12.982], [7.999, 12.343, 2.611], [11.016, 1.656, 10.202], [5.903, 4.015, 10.351], [12.049, 5.654, 3.318], [7.828, 7.587, 10.593], [3.247, 8.116, 12.531], [5.939, 7.425, 1.086]], "Se": [[6.338, 12.816, 5.942], [3.627, 11.029, 4.334], [13.534, 1.65, 13.376], [2.674, 0.754, 5.976], [5.98, 9.024, 6.824], [4.831, 9.624, 0.398], [10.926, 10.795, 9.248], [4.364, 7.008, 3.144], [4.892, 0.882, 2.858], [13.462, 11.888, 6.684], [1.466, 6.758, 10.923], [8.55, 5.911, 12.473], [10.379, 13.604, 12.009], [13.522, 11.043, 2.993], [3.202, 0.785, 11.474], [13.655, 10.732, 12.197], [1.357, 0.601, 1.041], [7.291, 9.935, 3.339], [4.6, 11.001, 10.354], [8.434, 9.71, 12.019], [9.993, 11.276, 1.304], [11.676, 0.773, 2.547], [12.155, 8.915, 12.258], [3.316, 6.939, 7.026], [6.154, 1.69, 9.189], [0.912, 10.694, 10.066], [10.13, 7.263, 9.372], [12.79, 9.63, 6.59], [4.626, 8.753, 10.135], [1.109, 7.68, 4.095], [12.564, 5.227, 13.216], [1.424, 7.823, 0.794], [9.345, 7.694, 7.2], [9.414, 0.453, 8.508], [2.847, 3.632, 8.827], [4.53, 3.594, 5.178], [13.245, 6.856, 7.826], [6.704, 12.673, 0.32], [8.396, 3.912, 11.244], [6.537, 3.933, 1.981], [3.894, 2.689, 12.61], [1.809, 4.216, 1.796], [10.19, 12.352, 5.032], [10.909, 5.032, 5.573], [4.567, 12.979, 1.174], [12.339, 1.438, 6.367], [6.45, 5.303, 8.139], [12.964, 4.632, 8.674], [2.987, 13.359, 8.019], [1.028, 4.172, 5.369], [4.564, 5.968, 13.132], [7.445, 11.391, 10.672], [13.332, 0.531, 9.745], [8.527, 2.026, 4.797], [10.998, 8.046, 3.367], [7.812, 5.82, 4.724], [1.44, 2.147, 2.823], [10.28, 4.353, 1.873], [8.173, 9.715, 7.44]]}}, "structure_relaxed_by_dft": {"cubic_cell_side_angstrom": 13.72, "positions_angstrom": {"Ge": [[12.517, 3.873, 6.449], [12.897, 9.114, 4.163], [10.578, 1.097, 4.63], [3.768, 1.077, 9.24], [11.448, 12.243, 3.06], [5.773, 10.522, 5.154], [8.461, 4.013, 3.253], [4.185, 13.119, 4.762], [9.646, 12.64, 10.371], [0.223, 7.38, 12.721], [5.593, 4.997, 3.812], [4.261, 4.431, 7.251], [1.127, 6.432, 6.22], [12.978, 12.063, 8.804]], "Sb": [[1.63, 4.008, 13.015], [8.001, 12.291, 2.788], [11.352, 1.677, 10.614], [6.008, 3.61, 10.397], [12.139, 5.549, 3.131], [7.767, 7.608, 10.106], [3.488, 8.345, 12.76], [6.166, 7.25, 1.246]], "Se": [[6.258, 12.745, 5.888], [3.55, 10.864, 4.406], [0.061, 1.912, 13.062], [2.484, 0.51, 6.0], [5.892, 9.069, 7.028], [5.146, 9.537, 0.676], [10.85, 11.054, 9.101], [4.363, 6.852, 3.104], [4.348, 0.768, 2.832], [0.013, 11.599, 6.578], [1.823, 7.177, 10.99], [8.527, 5.898, 11.975], [10.694, 13.539, 12.292], [13.547, 11.117, 3.008], [2.917, 0.396, 11.479], [13.416, 10.773, 12.152], [1.116, 0.69, 1.045], [7.332, 9.857, 3.507], [4.725, 12.085, 11.482], [8.613, 9.481, 11.767], [10.002, 11.208, 1.516], [11.569, 0.838, 2.493], [12.14, 8.813, 12.16], [3.325, 6.618, 7.14], [6.103, 1.194, 9.364], [0.762, 10.768, 10.088], [9.883, 6.94, 8.791], [12.194, 9.752, 6.365], [4.016, 10.08, 10.723], [1.196, 7.85, 4.284], [12.995, 5.298, 13.293], [1.568, 8.353, 0.717], [9.413, 8.088, 6.759], [9.404, 0.879, 9.056], [2.808, 3.22, 8.769], [4.43, 3.369, 5.118], [13.113, 6.925, 7.813], [6.849, 12.845, 0.511], [8.594, 3.819, 10.862], [6.454, 3.781, 1.934], [4.04, 1.979, 12.67], [2.377, 3.956, 1.807], [10.356, 12.495, 5.186], [10.877, 5.168, 5.399], [4.629, 12.798, 1.261], [12.086, 1.565, 6.411], [6.419, 4.83, 8.088], [12.919, 4.714, 8.649], [2.832, 13.009, 7.964], [0.901, 4.215, 5.402], [4.819, 6.176, 12.975], [7.642, 11.387, 10.795], [13.401, 0.605, 9.407], [8.42, 2.031, 4.601], [11.206, 8.001, 2.939], [7.676, 5.772, 4.648], [0.874, 2.349, 2.657], [10.206, 4.45, 1.732], [8.063, 9.833, 7.562]]}}, "run_times": ["a learned potential's quench at 0.5 K/ps in LAMMPS, 4 melts to a run, 4 runs (400 atoms): 6,714 to 7,541 s each on 4 vCPUs (AMD EPYC).", "a learned potential's quench of 6 small cells in LAMMPS (81 atoms): 173 s on 4 vCPUs (Intel Xeon).", "r²SCAN-D3 relaxation, 6 runs (79 to 81 atoms): 174 to 942 s each on 16 vCPUs (AMD EPYC, Intel Xeon).", "r²SCAN-D3 single point, 6 runs (79 to 81 atoms): 16 to 29 s each on 16 vCPUs (AMD EPYC, Intel Xeon).", "HSE06 single point, 6 runs (79 to 81 atoms): 31 to 87 s each on 16 vCPUs (AMD EPYC, Intel Xeon)."]}